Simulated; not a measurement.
{"series": "Reactions with HN(CH3)2 in the gas: protolysis, by its H–N(CH3)2, at a precursor's Br", "what_changes": "the precursor, which may be a fragment of one or the product of its earlier exchanges, and may never have been made", "about": "These values are gathered from the members' own records, and the series may have further members that aren't given here. A pair of members is compared in the methods that have both. The methods disagree on it if two put it in opposite orders, each by more than any stated margin, and it's otherwise too close to tell if one is within that margin. Signs are counted likewise. A percentage is null where the mean size is within the margin. Agreement between methods doesn't show that they're right.", "quantities": [{"quantity": "the reaction's enthalpy at 298 K, in kJ/mol", "methods_and_checks": ["Single points in def2-TZVPD in PySCF, on ωB97X-D3(BJ) structures (or in a few cases ωB97X-V's) that the learned potential OrbMol-v2 proposed, with harmonic thermal terms. Each is one reaction of free molecules in the gas, which was listed by rule, and the pair may react faster in another way. Against measurements on small molecules, ωB97M-V missed three of our five marks. Its reaction enthalpies are off by 7 kJ/mol on average (8%) in 27 cases with no transition metal, which passed, and by 20 (24%) in 14 with one, which missed. Its 16 rates of abstraction are off threefold on average, which passed. Its 12 other rates are off twentyfold, and their changes between like cases by 106%, which missed. The worst are its only two of transition metals: Ti(NMe2)4 with NH3 is ten million times too slow, for no known reason, and Fe(CO)4 with H2, which changes spin, 20,000 times too fast. Its 20 activation energies are off by 7 kJ/mol (42%), which missed. In that order CCSD(T), which lacks that Ti case, is off by 6%, 16%, elevenfold, eightfold and 21%. Four more cases have no calculated rate. Nearly all the rates are of silanes and germanes, and none is of Mo, W, Ru, Rh or Ir, nor of an exchange between centres, a silylation, an addition to an oxo or a transfer of O."], "members": [{"member": "BBr3 + HN(CH3)2 → BBr2N(CH3)2 + HBr", "note": "Its own record has doubts.", "ωB97M-V": -83.6, "PW6B95-D3(BJ)": -79.8, "PBE0-D3(BJ)": -78.4, "r²SCAN-D4": -76.9}, {"member": "MoBr4 + HN(CH3)2 → Mo(N(CH3)2)Br3 + HBr (MoBr4 as a triplet) (Mo(N(CH3)2)Br3 as a triplet)", "ωB97M-V": 9.5, "PW6B95-D3(BJ)": 21.5, "PBE0-D3(BJ)": 16.5, "r²SCAN-D4": 18.4}, {"member": "MoO2Br2 + HN(CH3)2 → MoO2(N(CH3)2)Br + HBr", "ωB97M-V": 10.9, "PW6B95-D3(BJ)": 15.6, "PBE0-D3(BJ)": 13.1, "r²SCAN-D4": 12.6}, {"member": "NbBr5 + HN(CH3)2 → Nb(N(CH3)2)Br4 + HBr", "ωB97M-V": -15.4, "PW6B95-D3(BJ)": -1.6, "PBE0-D3(BJ)": -4.3, "r²SCAN-D4": -2.8}, {"member": "ScBr3 + HN(CH3)2 → Sc(N(CH3)2)Br2 + HBr", "note": "Its own record has doubts.", "ωB97M-V": 75.4, "PW6B95-D3(BJ)": 78.6, "PBE0-D3(BJ)": 77.1, "r²SCAN-D4": 76.6}, {"member": "SiBr4 + HN(CH3)2 → SiBr3N(CH3)2 + HBr", "ωB97M-V": 0.4, "PW6B95-D3(BJ)": 5.9, "PBE0-D3(BJ)": 6.0, "r²SCAN-D4": 4.8}, {"member": "TaBr5 + HN(CH3)2 → Ta(N(CH3)2)Br4 + HBr", "note": "Its own record has doubts.", "ωB97M-V": -6.7, "PW6B95-D3(BJ)": 4.1, "PBE0-D3(BJ)": 2.6, "r²SCAN-D4": 2.8}, {"member": "TiBr4 + HN(CH3)2 → Ti(N(CH3)2)Br3 + HBr", "ωB97M-V": 21.3, "PW6B95-D3(BJ)": 30.8, "PBE0-D3(BJ)": 28.7, "r²SCAN-D4": 31.6}, {"member": "WBr5 + HN(CH3)2 → W(N(CH3)2)Br4 + HBr", "note": "Its own record has doubts.", "ωB97M-V": -39.7, "PW6B95-D3(BJ)": -24.9, "PBE0-D3(BJ)": -28.5, "r²SCAN-D4": -27.5}], "agreement": {"margin": 4.0, "all methods": {"on_each_member's_sign": {"agree": 6, "disagree": 1, "too_close_to_tell": 2}, "on_each_pair's_order": {"agree": 34, "disagree": 0, "too_close_to_tell": 2}}, "PW6B95-D3(BJ) against ωB97M-V": {"on_each_member's_sign": {"agree": 6, "disagree": 1, "too_close_to_tell": 2}, "on_each_pair's_order": {"agree": 34, "disagree": 0, "too_close_to_tell": 2}, "mean_difference": 8.68, "mean_absolute_difference_as_percent_of_the_mean_size": 29.7, "mean_absolute_difference_in_changes_between_members_as_percent_of_their_mean_size": 10.8}, "PBE0-D3(BJ) against ωB97M-V": {"on_each_member's_sign": {"agree": 7, "disagree": 0, "too_close_to_tell": 2}, "on_each_pair's_order": {"agree": 34, "disagree": 0, "too_close_to_tell": 2}, "mean_difference": 6.74, "mean_absolute_difference_as_percent_of_the_mean_size": 23.1, "mean_absolute_difference_in_changes_between_members_as_percent_of_their_mean_size": 8.4}, "r²SCAN-D4 against ωB97M-V": {"on_each_member's_sign": {"agree": 6, "disagree": 0, "too_close_to_tell": 3}, "on_each_pair's_order": {"agree": 34, "disagree": 0, "too_close_to_tell": 2}, "mean_difference": 7.5, "mean_absolute_difference_as_percent_of_the_mean_size": 25.7, "mean_absolute_difference_in_changes_between_members_as_percent_of_their_mean_size": 10.3}}}, {"quantity": "the enthalpy of the fastest path's highest saddle over the free reactants at 298 K, in kJ/mol", "methods_and_checks": ["Single points in def2-TZVPD in PySCF, on ωB97X-D3(BJ) structures (or in a few cases ωB97X-V's) that the learned potential OrbMol-v2 proposed, with harmonic thermal terms. Each is one reaction of free molecules in the gas, which was listed by rule, and the pair may react faster in another way. Against measurements on small molecules, ωB97M-V missed three of our five marks. Its reaction enthalpies are off by 7 kJ/mol on average (8%) in 27 cases with no transition metal, which passed, and by 20 (24%) in 14 with one, which missed. Its 16 rates of abstraction are off threefold on average, which passed. Its 12 other rates are off twentyfold, and their changes between like cases by 106%, which missed. The worst are its only two of transition metals: Ti(NMe2)4 with NH3 is ten million times too slow, for no known reason, and Fe(CO)4 with H2, which changes spin, 20,000 times too fast. Its 20 activation energies are off by 7 kJ/mol (42%), which missed. In that order CCSD(T), which lacks that Ti case, is off by 6%, 16%, elevenfold, eightfold and 21%. Four more cases have no calculated rate. Nearly all the rates are of silanes and germanes, and none is of Mo, W, Ru, Rh or Ir, nor of an exchange between centres, a silylation, an addition to an oxo or a transfer of O."], "members": [{"member": "BBr3 + HN(CH3)2 → BBr2N(CH3)2 + HBr", "note": "Its own record has doubts.", "ωB97M-V": -29.0, "PW6B95-D3(BJ)": -21.7, "PBE0-D3(BJ)": -34.2, "r²SCAN-D4": -34.8}, {"member": "MoBr4 + HN(CH3)2 → Mo(N(CH3)2)Br3 + HBr (MoBr4 as a triplet) (Mo(N(CH3)2)Br3 as a triplet)", "ωB97M-V": 29.4, "PW6B95-D3(BJ)": 36.1, "PBE0-D3(BJ)": 17.1, "r²SCAN-D4": 14.0}, {"member": "MoO2Br2 + HN(CH3)2 → MoO2(N(CH3)2)Br + HBr", "ωB97M-V": 37.5, "PW6B95-D3(BJ)": 42.2, "PBE0-D3(BJ)": 25.9, "r²SCAN-D4": 21.7}, {"member": "SiBr4 + HN(CH3)2 → SiBr3N(CH3)2 + HBr", "ωB97M-V": 12.0, "PW6B95-D3(BJ)": 17.7, "PBE0-D3(BJ)": 9.5, "r²SCAN-D4": 12.8}, {"member": "TaBr5 + HN(CH3)2 → Ta(N(CH3)2)Br4 + HBr", "note": "Its own record has doubts.", "ωB97M-V": 29.2, "PW6B95-D3(BJ)": 35.4, "PBE0-D3(BJ)": 26.8, "r²SCAN-D4": 25.3}, {"member": "TiBr4 + HN(CH3)2 → Ti(N(CH3)2)Br3 + HBr", "ωB97M-V": 40.2, "PW6B95-D3(BJ)": 44.1, "PBE0-D3(BJ)": 28.9, "r²SCAN-D4": 27.0}, {"member": "WBr5 + HN(CH3)2 → W(N(CH3)2)Br4 + HBr", "note": "Its own record has doubts.", "ωB97M-V": 19.2, "PW6B95-D3(BJ)": 20.6, "PBE0-D3(BJ)": 15.6, "r²SCAN-D4": 14.3}], "agreement": {"margin": 4.0, "all methods": {"on_each_member's_sign": {"agree": 7, "disagree": 0}, "on_each_pair's_order": {"agree": 14, "disagree": 0, "too_close_to_tell": 7}}, "PW6B95-D3(BJ) against ωB97M-V": {"on_each_member's_sign": {"agree": 7, "disagree": 0}, "on_each_pair's_order": {"agree": 18, "disagree": 0, "too_close_to_tell": 3}, "mean_difference": 5.13, "mean_absolute_difference_as_percent_of_the_mean_size": 18.3, "mean_absolute_difference_in_changes_between_members_as_percent_of_their_mean_size": 9.2}, "PBE0-D3(BJ) against ωB97M-V": {"on_each_member's_sign": {"agree": 7, "disagree": 0}, "on_each_pair's_order": {"agree": 16, "disagree": 0, "too_close_to_tell": 5}, "mean_difference": -6.99, "mean_absolute_difference_as_percent_of_the_mean_size": 24.9, "mean_absolute_difference_in_changes_between_members_as_percent_of_their_mean_size": 20.7}, "r²SCAN-D4 against ωB97M-V": {"on_each_member's_sign": {"agree": 7, "disagree": 0}, "on_each_pair's_order": {"agree": 14, "disagree": 0, "too_close_to_tell": 7}, "mean_difference": -8.31, "mean_absolute_difference_as_percent_of_the_mean_size": 30.4, "mean_absolute_difference_in_changes_between_members_as_percent_of_their_mean_size": 30.2}}}]}